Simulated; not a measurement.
{"material": "I-42d CuAlS₂(110) on P-4m2 InGaSb₂(100) [zincblende (110)]", "family": "junctions of semiconductors and insulators", "design": {"substrate": "InGaSb2", "film": "CuAlS2", "fit": 1}, "method": "One abrupt interface between two stoichiometric slabs in vacuum, at 0 K, with the film strained to the substrate. Indices are on the axes of each space group's standard setting. Each crystal was relaxed beforehand in r²SCAN+rVV10 in VASP. The learned potential PET-MAD ranked its faces and endings, and with D3 chose the arrangement, and but for magnetic metals and some other magnets set the film's thinning and inner displacements and each slab's far face, which DFT holds as they are. r²SCAN+rVV10 in our DFT code (PAW, 480 eV, dipole correction) relaxed up to 6 Å on each side of the interface, and the same atoms of each slab alone, for up to three pairs of endings. The values are those of the pair with the highest work of separation less the cost of its two cuts, which is the potential's less what the bare slabs gain in DFT. Band edges are those of the unstrained bulk crystals in HSE06, plus any spin–orbit shift from r²SCAN in VASP, lined up by the atoms' potentials in each slab's middle, and followed to the interface along any field there.", "check_against_measurements": {"summary": "The valence offsets were compared with published measurements on 103 pairs, whatever face was measured, and the conduction offsets on 40, many of them derived from measured gaps. They were 0.91 and 0.93 eV off (root mean square). Half of the valence offsets were within 0.38 eV, but 19 missed by over 1 eV, and the worst by 3.9 eV. Sorted afterwards, those with a face that is said to be made neutral by a partly filled plane, or with a warning of a field, did no better than predicting no change, and those with a gap of over 6 eV were about 1.2 eV off. The work and the dipole are unchecked. About a fifth of the library was added after this comparison: most of its magnets, ordered alloys and semimetals, every crystal of over 24 atoms, and those with Pr, Nd or a noble gas.", "properties": {"valence offset": {"bar": "missed, with a mean error in a change of 0.92 eV, against a bar of 0.35 and 1.76 for predicting no change", "least_change_taken_as_resolved": "0.95 eV"}, "conduction offset": {"bar": "missed, with a mean error in a change of 0.70 eV, against a bar of 0.35 and 1.42 for predicting no change", "least_change_taken_as_resolved": "0.95 eV"}}}, "known_limit": "Our DFT code often warns that a k-mesh, which is shifted off Γ, lacks the crystal's symmetry. For 107 bulk crystals with that warning, the HSE06 gaps were within 0.1 eV of VASP's. Its effect on the slabs is untested.", "warnings": ["Under this face, InGaSb₂'s ordered cell has planes with unlike shares of In and Ga, where a random alloy's are alike. So its bare levels and the values belong to this ordering and ending, and needn't be the alloy's.", "InGaSb₂ is a small ordered cell, which stands for a crystal whose mixed atoms are usually disordered. Its gap and band edges may differ from a random one's by a few tenths of an eV.", "Nothing tests how far the two crystals would react in time, or whether this interface could be grown. Other faces, endings or oxygen contents can give very different values."], "caution": "Some of these results are doubtful; see the notes after them.", "substrate": {"formula": "InGaSb2", "space_group": "P-4m2", "lattice_lengths_A": [4.445, 4.445, 6.388], "face": "(100)", "cells_in_the_ending": 1, "outer_planes_before_relaxing": "InSb, GaSb at 2.2 Å", "on_the_relaxed_bare_face": "each element's outermost atom lies at a depth of 0.0 Å for Sb, 0.7 Å for In and 2.4 Å for Ga", "hse06_gap_eV": 0.11, "r2scan_rvv10_gap_without_spin_orbit_coupling_eV": 0.06, "spin_orbit_coupling_included": true, "bare_ionisation_energy_eV": 4.44, "bare_electron_affinity_eV": 4.33}, "film": {"formula": "CuAlS2", "space_group": "I-42d", "lattice_lengths_A": [5.277, 5.277, 10.446], "face": "(110)", "cells_in_the_ending": 1, "outer_planes_before_relaxing": "CuAlS₂, CuAlS₂ at 1.9 Å", "on_the_relaxed_bare_face": "each element's outermost atom lies at a depth of 0.0 Å for S, 0.9 Å for Al and 1.0 Å for Cu", "note": "The lattice lengths are the unstrained crystal's, and the bare levels the strained film's.", "hse06_gap_eV": 3.14, "r2scan_rvv10_gap_without_spin_orbit_coupling_eV": 2.24, "spin_orbit_coupling_included": true, "bare_ionisation_energy_eV": 6.4, "bare_electron_affinity_eV": 3.26}, "fit": "3 cells of CuAlS₂(110) on 4 of InGaSb₂(100), with [1-11] along [001], in 113.6 Å² and 200 atoms; the film is strained by −0.4% and −2.5% in the plane and +1.1% along its normal", "values": {"valence_offset_eV": -1.23, "conduction_offset_eV": 1.79, "work_of_separation_J_per_m2": 0.32, "shortest_distance_across_A": 2.63, "interface_dipole_eV": 0.73, "alignment": "straddling (type I), with the lower conduction edge in InGaSb₂ and the higher valence edge in InGaSb₂"}, "standard_errors": {}, "definitions": {"valence_offset_eV": "The film's valence edge less the substrate's.", "conduction_offset_eV": "The film's conduction edge less the substrate's.", "work_of_separation_J_per_m2": "The energy to part the interface into two relaxed slabs, with the film still strained.", "shortest_distance_across_A": "The shortest distance between an atom of the substrate and one of the film.", "interface_dipole_eV": "How far joining raises the film's levels against the substrate's, from where a common vacuum level puts them."}, "search": ["the learned potential PET-MAD, with D3's dispersion, relaxed 32 placings of 2 pairs of endings, and has a work of separation of 0.30 J/m² for this one", "InGaSb₂ ends, before relaxing and in one cell of its face, in InSb, GaSb at 2.2 Å", "CuAlS₂ ends, before relaxing and in one cell of its face, in CuAlS₂, CuAlS₂ at 1.9 Å", "InGaSb₂'s indices are on its ordered cell's axes, and its (100) is the (110) face of its parent zincblende"], "other_endings": ["in the same DFT with InGaSb₂ ending in GaSb, InSb at 2.2 Å, which ranks 0.06 J/m² behind: valence offset −0.89 eV, conduction offset +2.14 eV, dipole +0.92 eV and work of separation 0.25 J/m², with a bare ionisation energy of 4.59 eV for InGaSb₂ and Al–Ga nearest across (its joined cell's furthest atom, of Ga, moved 0.76 Å)"], "bonding": "shortest distance across 2.63 Å (Al–In, the film's atom first); contacts within 1.17 times their covalent radii and 0.7 Å of both atoms' shortest: Al–In 0.9 per nm² at 2.63 Å, Cu–Sb 0.9 per nm² at 2.63 Å, S–In 2.6 per nm² at 2.64–2.85 Å, Al–Sb 1.8 per nm² at 2.66–2.83 Å, Cu–In 0.9 per nm² at 2.96 Å", "structure": {"cell_A": [[0.0, 6.388, 0.0], [-17.779, 0.0, 0.0], [0.0, 0.0, 53.76]], "symbols": "Ga Sb In Sb Ga Sb In Sb Ga Sb In Sb Ga Sb In Sb Ga Sb In Sb Ga Sb In Sb Ga Sb In Sb Ga Sb In Sb Ga Sb In Sb Ga Sb In Sb Ga Sb In Sb Ga Sb In Sb Ga Sb In Sb Ga Sb In Sb Ga Sb In Sb Ga Sb In Sb Ga Sb In Sb Ga Sb In Sb Ga Sb In Sb Ga Sb In Sb S Cu Al S S Cu Al S S Cu Al S S Cu Al S S Cu Al S S Cu Al S S Cu Al S S Cu Al S S Cu Al S S Cu Al S S Cu Al S S Cu Al S S Cu Al S S Cu Al S S Cu Al S S Cu Al S S Cu Al S S Cu Al S S Cu Al S S Cu Al S S Cu Al S S Cu Al S S Cu Al S S Cu Al S S Cu Al S S Cu Al S S Cu Al S S Cu Al S S Cu Al S S Cu Al S", "substrate_atoms": 80, "positions_from_the_learned_potential_A": [[-11.11, 2.76, 7.73], [-13.34, 1.56, 6.87], [-13.33, 0.08, 9.3], [-11.11, 4.74, 9.46], [-11.11, 3.19, 11.63], [-13.33, 1.71, 11.63], [-13.33, 0.0, 13.85], [-11.11, 4.68, 13.85], [-11.11, 3.19, 16.07], [-13.33, 1.71, 16.07], [-13.33, 0.0, 18.29], [-11.11, 4.68, 18.29], [-11.11, 3.19, 20.52], [-13.33, 1.71, 20.52], [-13.4, 0.06, 22.84], [-11.15, 4.71, 22.73], [-11.07, 3.1, 24.84], [-13.3, 1.69, 25.18], [-13.09, 5.88, 27.13], [-10.78, 4.22, 27.18], [-6.67, 2.76, 7.73], [-8.89, 1.56, 6.87], [-8.89, 0.08, 9.3], [-6.67, 4.74, 9.46], [-6.67, 3.19, 11.63], [-8.89, 1.71, 11.63], [-8.89, 0.0, 13.85], [-6.67, 4.68, 13.85], [-6.67, 3.19, 16.07], [-8.89, 1.71, 16.07], [-8.89, 0.0, 18.29], [-6.67, 4.68, 18.29], [-6.67, 3.19, 20.52], [-8.89, 1.71, 20.52], [-8.88, 6.38, 22.74], [-6.71, 4.64, 22.73], [-6.67, 3.27, 25.03], [-8.85, 1.69, 24.98], [-8.9, 6.27, 27.12], [-6.48, 4.97, 27.05], [-2.23, 2.76, 7.73], [-4.45, 1.56, 6.87], [-4.44, 0.08, 9.3], [-2.22, 4.74, 9.46], [-2.22, 3.19, 11.63], [-4.44, 1.71, 11.63], [-4.44, 0.0, 13.85], [-2.22, 4.68, 13.85], [-2.22, 3.19, 16.07], [-4.44, 1.71, 16.07], [-4.44, 0.0, 18.29], [-2.22, 4.68, 18.29], [-2.22, 3.19, 20.52], [-4.44, 1.71, 20.52], [-4.51, 6.36, 22.7], [-2.19, 4.81, 22.57], [-2.25, 3.35, 24.72], [-4.45, 1.84, 24.75], [-4.22, 0.27, 27.0], [-2.46, 4.33, 27.07], [-15.56, 2.76, 7.73], [-0.0, 1.56, 6.87], [-17.78, 0.08, 9.3], [-15.56, 4.74, 9.46], [-15.56, 3.19, 11.63], [0.0, 1.71, 11.63], [0.0, 0.0, 13.85], [-15.56, 4.68, 13.85], [-15.56, 3.19, 16.07], [0.0, 1.71, 16.07], [0.0, 0.0, 18.29], [-15.56, 4.68, 18.29], [-15.56, 3.19, 20.52], [0.0, 1.71, 20.52], [-17.68, 0.04, 22.79], [-15.54, 4.6, 22.8], [-15.61, 3.19, 25.15], [-0.11, 1.79, 25.0], [-0.6, 6.31, 27.06], [-15.79, 5.12, 26.99], [-13.2, 1.52, 46.89], [-0.53, 5.44, 45.93], [-15.09, 1.22, 45.95], [-16.14, 5.75, 46.5], [-16.29, 2.58, 44.64], [-0.87, 2.81, 44.84], [-15.5, 4.69, 44.64], [-13.26, 4.79, 44.55], [-16.2, 5.75, 42.75], [-15.51, 1.53, 42.77], [-0.66, 5.81, 42.74], [-13.23, 1.54, 42.74], [-13.23, 4.72, 40.89], [-15.51, 4.73, 40.85], [-0.67, 2.6, 40.87], [-16.21, 2.57, 40.84], [-13.25, 1.5, 39.0], [-0.69, 5.79, 38.98], [-15.49, 1.53, 38.97], [-16.2, 5.79, 38.95], [-16.19, 2.6, 37.11], [-0.69, 2.6, 37.08], [-15.49, 4.73, 37.1], [-13.25, 4.7, 37.06], [-16.21, 5.76, 35.23], [-15.51, 1.54, 35.21], [-0.67, 5.79, 35.2], [-13.23, 1.53, 35.18], [-13.26, 4.75, 33.39], [-15.54, 4.68, 33.32], [-0.65, 2.59, 33.34], [-16.19, 2.5, 33.29], [-13.25, 1.56, 31.54], [-0.65, 5.93, 31.38], [-15.5, 1.39, 31.42], [-16.18, 5.64, 31.37], [-16.12, 2.32, 29.51], [-0.48, 2.44, 30.09], [-15.44, 4.46, 29.52], [-13.24, 4.55, 29.6], [-7.27, 5.78, 46.89], [-12.39, 3.31, 45.93], [-9.17, 5.48, 45.95], [-10.22, 3.62, 46.5], [-10.36, 0.45, 44.64], [-12.73, 0.68, 44.84], [-9.58, 2.56, 44.64], [-7.33, 2.66, 44.55], [-10.28, 3.62, 42.75], [-9.58, 5.79, 42.77], [-12.51, 3.68, 42.74], [-7.3, 5.8, 42.74], [-7.3, 2.6, 40.89], [-9.58, 2.6, 40.85], [-12.52, 0.47, 40.87], [-10.29, 0.44, 40.84], [-7.33, 5.76, 39.0], [-12.55, 3.67, 38.98], [-9.56, 5.79, 38.97], [-10.27, 3.66, 38.95], [-10.27, 0.47, 37.11], [-12.54, 0.47, 37.08], [-9.56, 2.6, 37.1], [-7.32, 2.57, 37.06], [-10.29, 3.63, 35.23], [-9.58, 5.79, 35.21], [-12.53, 3.66, 35.2], [-7.31, 5.79, 35.18], [-7.28, 2.58, 33.29], [-9.56, 2.66, 33.27], [-12.49, 0.47, 33.35], [-10.25, 0.49, 33.28], [-7.3, 5.77, 31.35], [-12.5, 3.72, 31.55], [-9.54, 5.9, 31.36], [-10.24, 3.77, 31.38], [-10.33, 0.63, 29.49], [-12.45, 0.15, 30.02], [-9.64, 2.82, 29.4], [-7.48, 2.4, 29.22], [-1.35, 3.65, 46.89], [-6.46, 1.18, 45.93], [-3.24, 3.35, 45.95], [-4.29, 1.49, 46.5], [-4.44, 4.71, 44.64], [-6.8, 4.94, 44.84], [-3.65, 0.43, 44.64], [-1.41, 0.53, 44.55], [-4.35, 1.49, 42.75], [-3.66, 3.66, 42.77], [-6.59, 1.56, 42.74], [-1.38, 3.67, 42.74], [-1.38, 0.47, 40.89], [-3.65, 0.47, 40.85], [-6.6, 4.73, 40.87], [-4.36, 4.7, 40.84], [-1.4, 3.63, 39.0], [-6.62, 1.54, 38.98], [-3.64, 3.66, 38.97], [-4.34, 1.53, 38.95], [-4.34, 4.72, 37.11], [-6.62, 4.73, 37.08], [-3.64, 0.47, 37.1], [-1.4, 0.44, 37.06], [-4.36, 1.5, 35.23], [-3.66, 3.67, 35.21], [-6.6, 1.53, 35.2], [-1.38, 3.66, 35.18], [-1.39, 0.47, 33.35], [-3.68, 0.49, 33.29], [-6.63, 4.75, 33.27], [-4.4, 4.73, 33.39], [-1.4, 3.75, 31.58], [-6.72, 1.66, 31.21], [-3.64, 3.63, 31.57], [-4.4, 1.53, 31.42], [-4.32, 4.69, 29.81], [-6.52, 4.35, 29.6], [-3.61, 0.45, 29.56], [-1.36, 0.53, 29.5]], "relaxed_positions_A": [[-11.11, 2.76, 7.73], [-13.34, 1.56, 6.87], [-13.33, 0.08, 9.3], [-11.11, 4.74, 9.46], [-11.11, 3.19, 11.63], [-13.33, 1.71, 11.63], [-13.33, 0.0, 13.85], [-11.11, 4.68, 13.85], [-11.11, 3.19, 16.07], [-13.33, 1.71, 16.07], [-13.33, 0.0, 18.29], [-11.11, 4.68, 18.29], [-11.11, 3.19, 20.52], [-13.33, 1.71, 20.52], [-13.41, 0.05, 22.84], [-11.15, 4.71, 22.73], [-11.07, 3.05, 24.8], [-13.31, 1.67, 25.19], [-13.1, 5.91, 27.16], [-10.84, 4.18, 27.17], [-6.67, 2.76, 7.73], [-8.89, 1.56, 6.87], [-8.89, 0.08, 9.3], [-6.67, 4.74, 9.46], [-6.67, 3.19, 11.63], [-8.89, 1.71, 11.63], [-8.89, 0.0, 13.85], [-6.67, 4.68, 13.85], [-6.67, 3.19, 16.07], [-8.89, 1.71, 16.07], [-8.89, 0.0, 18.29], [-6.67, 4.68, 18.29], [-6.67, 3.19, 20.52], [-8.89, 1.71, 20.52], [-8.88, 6.35, 22.72], [-6.7, 4.63, 22.74], [-6.68, 3.24, 25.03], [-8.84, 1.65, 24.97], [-8.96, 6.2, 27.09], [-6.47, 4.96, 27.08], [-2.23, 2.76, 7.73], [-4.45, 1.56, 6.87], [-4.44, 0.08, 9.3], [-2.22, 4.74, 9.46], [-2.22, 3.19, 11.63], [-4.44, 1.71, 11.63], [-4.44, 0.0, 13.85], [-2.22, 4.68, 13.85], [-2.22, 3.19, 16.07], [-4.44, 1.71, 16.07], [-4.44, 0.0, 18.29], [-2.22, 4.68, 18.29], [-2.22, 3.19, 20.52], [-4.44, 1.71, 20.52], [-4.52, 6.36, 22.69], [-2.2, 4.82, 22.57], [-2.28, 3.35, 24.7], [-4.45, 1.8, 24.77], [-4.16, 0.26, 27.04], [-2.43, 4.26, 27.11], [-15.56, 2.76, 7.73], [-0.0, 1.56, 6.87], [-17.78, 0.08, 9.3], [-15.56, 4.74, 9.46], [-15.56, 3.19, 11.63], [0.0, 1.71, 11.63], [0.0, 0.0, 13.85], [-15.56, 4.68, 13.85], [-15.56, 3.19, 16.07], [0.0, 1.71, 16.07], [0.0, 0.0, 18.29], [-15.56, 4.68, 18.29], [-15.56, 3.19, 20.52], [0.0, 1.71, 20.52], [-17.68, 0.04, 22.8], [-15.54, 4.59, 22.81], [-15.62, 3.18, 25.15], [-0.14, 1.8, 24.99], [-0.6, 6.3, 27.02], [-15.8, 5.12, 26.98], [-13.18, 1.57, 46.91], [-0.51, 5.49, 45.94], [-15.08, 1.27, 45.96], [-16.12, 5.79, 46.51], [-16.27, 2.63, 44.66], [-0.86, 2.86, 44.85], [-15.49, 4.73, 44.66], [-13.24, 4.84, 44.56], [-16.19, 5.8, 42.77], [-15.49, 1.58, 42.78], [-0.64, 5.86, 42.76], [-13.21, 1.59, 42.75], [-13.21, 4.77, 40.9], [-15.49, 4.78, 40.87], [-0.65, 2.64, 40.88], [-16.2, 2.61, 40.85], [-13.23, 1.55, 39.01], [-0.67, 5.84, 38.99], [-15.47, 1.58, 38.98], [-16.18, 5.84, 38.96], [-16.17, 2.64, 37.13], [-0.67, 2.65, 37.1], [-15.47, 4.77, 37.11], [-13.23, 4.74, 37.08], [-16.2, 5.81, 35.24], [-15.49, 1.58, 35.22], [-0.65, 5.84, 35.21], [-13.21, 1.58, 35.19], [-13.23, 4.79, 33.39], [-15.51, 4.72, 33.33], [-0.62, 2.64, 33.36], [-16.17, 2.53, 33.28], [-13.23, 1.58, 31.52], [-0.65, 5.96, 31.41], [-15.5, 1.42, 31.41], [-16.18, 5.67, 31.38], [-16.12, 2.33, 29.49], [-0.49, 2.45, 30.07], [-15.48, 4.47, 29.54], [-13.27, 4.58, 29.59], [-7.25, 5.83, 46.91], [-12.37, 3.36, 45.94], [-9.15, 5.53, 45.96], [-10.2, 3.66, 46.51], [-10.34, 0.5, 44.66], [-12.71, 0.73, 44.85], [-9.56, 2.61, 44.66], [-7.31, 2.71, 44.56], [-10.26, 3.67, 42.77], [-9.57, 5.84, 42.78], [-12.49, 3.73, 42.76], [-7.28, 5.85, 42.75], [-7.29, 2.64, 40.9], [-9.56, 2.65, 40.87], [-12.51, 0.52, 40.88], [-10.27, 0.48, 40.85], [-7.31, 5.81, 39.01], [-12.53, 3.71, 38.99], [-9.54, 5.84, 38.98], [-10.25, 3.71, 38.96], [-10.25, 0.51, 37.13], [-12.52, 0.52, 37.1], [-9.54, 2.64, 37.11], [-7.31, 2.61, 37.08], [-10.27, 3.68, 35.24], [-9.56, 5.84, 35.22], [-12.51, 3.71, 35.21], [-7.29, 5.84, 35.19], [-7.26, 2.63, 33.29], [-9.54, 2.69, 33.29], [-12.48, 0.52, 33.36], [-10.24, 0.51, 33.28], [-7.3, 5.83, 31.36], [-12.49, 3.75, 31.52], [-9.54, 5.93, 31.37], [-10.22, 3.78, 31.38], [-10.3, 0.63, 29.47], [-12.44, 0.16, 29.97], [-9.68, 2.85, 29.39], [-7.5, 2.46, 29.15], [-1.33, 3.7, 46.91], [-6.44, 1.23, 45.94], [-3.22, 3.4, 45.96], [-4.27, 1.54, 46.51], [-4.42, 4.76, 44.66], [-6.78, 4.99, 44.85], [-3.63, 0.48, 44.66], [-1.39, 0.58, 44.56], [-4.33, 1.54, 42.77], [-3.64, 3.71, 42.78], [-6.57, 1.6, 42.76], [-1.36, 3.72, 42.75], [-1.36, 0.51, 40.9], [-3.64, 0.52, 40.87], [-6.58, 4.77, 40.88], [-4.34, 4.74, 40.85], [-1.38, 3.68, 39.01], [-6.6, 1.58, 38.99], [-3.62, 3.71, 38.98], [-4.32, 1.58, 38.96], [-4.32, 4.77, 37.13], [-6.6, 4.78, 37.1], [-3.62, 0.52, 37.11], [-1.38, 0.48, 37.08], [-4.34, 1.55, 35.24], [-3.64, 3.71, 35.22], [-6.58, 1.58, 35.21], [-1.36, 3.71, 35.19], [-1.38, 0.52, 33.36], [-3.66, 0.53, 33.31], [-6.62, 4.8, 33.29], [-4.38, 4.77, 33.39], [-1.38, 3.77, 31.57], [-6.7, 1.72, 31.14], [-3.62, 3.66, 31.59], [-4.39, 1.56, 31.43], [-4.31, 4.74, 29.82], [-6.5, 4.33, 29.64], [-3.58, 0.49, 29.59], [-1.33, 0.52, 29.48]], "largest_force_eV_per_A": 0.024}, "notes_on_the_results": {"warnings": ["r²SCAN inverts InGaSb₂'s bands, at least with spin–orbit coupling, so its shifts are those of its p and s levels at Γ, which were told apart once beforehand. Its edges are less sure for that.", "The joined cell has next to no gap in r²SCAN, so the offsets depend on how the states there are filled."]}, "run_times": ["structure search with the learned potential PET-MAD and D3 (200 atoms): 338 s on 16 vCPUs (AMD EPYC).", "r²SCAN+rVV10 potentials and edges of a bulk crystal in our DFT code, 2 runs (4 to 8 atoms): 4 to 6 s each on 16 vCPUs (AMD EPYC).", "HSE06 band edges of a bulk crystal in our DFT code, 2 runs (4 to 8 atoms): 6 to 15 s each on 16 vCPUs (AMD EPYC).", "r²SCAN+rVV10 relaxation of a slab in our DFT code, 5 runs (80 to 200 atoms): 129 to 1,661 s each on 16 vCPUs (AMD EPYC, Intel Xeon).", "r²SCAN+rVV10 single point of a slab in our DFT code, 5 runs (80 to 200 atoms): 71 to 896 s each on 16 vCPUs (AMD EPYC, Intel Xeon)."]}